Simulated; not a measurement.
{"material": "I4mm Pb₂ZrTiO₆(110) [perovskite (100)] on I-42d AgAlS₂(101)", "family": "junctions of semiconductors and insulators", "design": {"substrate": "AgAlS2", "film": "Pb2ZrTiO6", "fit": 1}, "method": "One abrupt interface between two stoichiometric slabs in vacuum, at 0 K, with the film strained to the substrate. Indices are on the axes of each space group's standard setting. Each crystal was relaxed beforehand in r²SCAN+rVV10 in VASP. The learned potential PET-MAD ranked its faces and endings, and with D3 chose the arrangement, and but for magnetic metals and some other magnets set the film's thinning and inner displacements and each slab's far face, which DFT holds as they are. r²SCAN+rVV10 in our DFT code (PAW, 480 eV, dipole correction) relaxed up to 6 Å on each side of the interface, and the same atoms of each slab alone, for up to three pairs of endings. The values are those of the pair with the highest work of separation less the cost of its two cuts, which is the potential's less what the bare slabs gain in DFT. Band edges are those of the unstrained bulk crystals in HSE06, plus any spin–orbit shift, lined up by the atoms' potentials in each slab's middle, and followed to the interface along any field there. The spin–orbit shifts of Pb₂ZrTiO₆ are HSE06's own, on that build. They're how far the whole zone's edges move, against the mean potential, when the coupling is turned on. The spin–orbit shifts of AgAlS₂ are from r²SCAN in VASP.", "check_against_measurements": {"summary": "The valence offsets were compared with published measurements on 103 pairs, whatever face was measured, and the conduction offsets on 40, many of them derived from measured gaps. They were 0.91 and 0.93 eV off (root mean square). Half of the valence offsets were within 0.38 eV, but 19 missed by over 1 eV, and the worst by 3.9 eV. Sorted afterwards, those with a face that is said to be made neutral by a partly filled plane, or with a warning of a field, did no better than predicting no change, and those with a gap of over 6 eV were about 1.2 eV off. The work and the dipole are unchecked. About a fifth of the library was added after this comparison: most of its magnets, ordered alloys and semimetals, every crystal of over 24 atoms, and those with Pr, Nd or a noble gas.", "properties": {"valence offset": {"bar": "missed, with a mean error in a change of 0.92 eV, against a bar of 0.35 and 1.76 for predicting no change", "least_change_taken_as_resolved": "0.95 eV"}, "conduction offset": {"bar": "missed, with a mean error in a change of 0.70 eV, against a bar of 0.35 and 1.42 for predicting no change", "least_change_taken_as_resolved": "0.95 eV"}}}, "known_limit": "Our DFT code often warns that a k-mesh, which is shifted off Γ, lacks the crystal's symmetry. For 107 bulk crystals with that warning, the HSE06 gaps were within 0.1 eV of VASP's. Its effect on the slabs is untested.", "warnings": ["Pb₂ZrTiO₆ is a small ordered cell, which stands for a crystal whose mixed atoms are usually disordered. Its gap and band edges may differ from a random one's by a few tenths of an eV.", "Nothing tests how far the two crystals would react in time, or whether this interface could be grown. Other faces, endings or oxygen contents can give very different values."], "caution": "Some of these results are doubtful; see the notes after them.", "substrate": {"formula": "AgAlS2", "space_group": "I-42d", "lattice_lengths_A": [5.707, 5.707, 10.278], "face": "(101)", "cells_in_the_ending": 1, "outer_planes_before_relaxing": "S, Al at 0.4 Å, S at 1.0 Å, Al at 1.7 Å", "on_the_relaxed_bare_face": "each element's outermost atom lies at a depth of 0.0 Å for S, 1.0 Å for Al and 2.8 Å for Ag", "hse06_gap_eV": 3.19, "r2scan_rvv10_gap_without_spin_orbit_coupling_eV": 2.51, "spin_orbit_coupling_included": true, "bare_ionisation_energy_eV": 6.98, "bare_electron_affinity_eV": 3.78}, "film": {"formula": "Pb2ZrTiO6", "space_group": "I4mm", "lattice_lengths_A": [5.683, 5.683, 8.287], "face": "(110)", "cells_in_the_ending": 1, "outer_planes_before_relaxing": "ZrTiO₄, Pb₂O₂ at 2.0 Å", "on_the_relaxed_bare_face": "each element's outermost atom lies at a depth of 0.0 Å for O, 0.2 Å for Zr, 0.3 Å for Ti and 1.7 Å for Pb", "note": "The lattice lengths are the unstrained crystal's, and the bare levels the strained film's.", "hse06_gap_eV": 3.11, "r2scan_rvv10_gap_without_spin_orbit_coupling_eV": 2.58, "spin_orbit_coupling_included": true, "bare_ionisation_energy_eV": 6.03, "bare_electron_affinity_eV": 2.91}, "fit": "2 cells of Pb₂ZrTiO₆(110) on 2 of AgAlS₂(101), with [1-11] along [010], in 67.1 Å² and 164 atoms; the film is strained by +2.5% and −1.7% in the plane and +0.0% along its normal", "values": {"valence_offset_eV": -1.15, "conduction_offset_eV": -1.23, "work_of_separation_J_per_m2": 1.37, "shortest_distance_across_A": 1.74, "interface_dipole_eV": -2.1, "alignment": "staggered (type II), with the lower conduction edge in Pb₂ZrTiO₆ and the higher valence edge in AgAlS₂"}, "standard_errors": {}, "definitions": {"valence_offset_eV": "The film's valence edge less the substrate's.", "conduction_offset_eV": "The film's conduction edge less the substrate's.", "work_of_separation_J_per_m2": "The energy to part the interface into two relaxed slabs, with the film still strained.", "shortest_distance_across_A": "The shortest distance between an atom of the substrate and one of the film.", "interface_dipole_eV": "How far joining raises the film's levels against the substrate's, from where a common vacuum level puts them."}, "search": ["the learned potential PET-MAD, with D3's dispersion, relaxed 128 placings of 4 pairs of endings, and has a work of separation of 1.34 J/m² for this one", "AgAlS₂ ends, before relaxing and in one cell of its face, in S, Al at 0.4 Å, S at 1.0 Å, Al at 1.7 Å", "Pb₂ZrTiO₆ ends, before relaxing and in one cell of its face, in ZrTiO₄, Pb₂O₂ at 2.0 Å", "Pb₂ZrTiO₆'s indices are on its ordered cell's axes, and its (110) is the (100) face of its parent perovskite"], "other_endings": ["in the same DFT with Pb₂ZrTiO₆ ending in Pb₂O₂, ZrTiO₄ at 2.1 Å, which ranks 0.70 J/m² behind: valence offset −0.06 eV, conduction offset −0.14 eV, dipole −1.37 eV and work of separation 0.67 J/m², with a bare ionisation energy of 5.67 eV for Pb₂ZrTiO₆ and O–Al nearest across (its joined cell's furthest atom, of Al, moved 0.99 Å; less sure, for a field in a slab and a slab that may have changed form)", "in the same DFT with AgAlS₂ ending in Ag, S at 0.6 Å, Ag at 1.2 Å, S at 2.1 Å, which ranks 0.72 J/m² behind: valence offset −0.40 eV, conduction offset −0.48 eV, dipole −1.01 eV and work of separation 0.65 J/m², with a bare ionisation energy of 6.63 eV for AgAlS₂ and O–Ag nearest across (its joined cell's furthest atom, of Ag, moved 1.00 Å; less sure, for a field in a slab and a slab that may have changed form)"], "bonding": "shortest distance across 1.74 Å (O–Al, the film's atom first); contacts within 1.17 times their covalent radii and 0.7 Å of both atoms' shortest: O–Al 3.0 per nm² at 1.74–1.75 Å, Ti–S 3.0 per nm² at 2.42–2.83 Å, Zr–S 3.0 per nm² at 2.78–3.18 Å", "structure": {"cell_A": [[5.708, 0.0, 0.0], [0.0, 11.756, 0.0], [0.0, 0.0, 51.84]], "symbols": "Ag S Ag S Al S Al S Ag S Ag S Al S Al S Ag S Ag S Al S Al S Ag S Ag S Al S Al S Ag S Ag S Al S Al S Ag S Ag S Al S Al S Ag S Ag S Al S Al S Ag S Ag S Al S Al S O Pb Pb O Zr Ti O O O O O Pb Pb O Zr Ti O O O O O Pb Pb O Zr Ti O O O O O Pb Pb O Zr Ti O O O O O Pb Pb O Zr Ti O O O O O Pb Pb O Zr Ti O O O O O Pb Pb O Zr Ti O O O O O Pb Pb O Zr Ti O O O O O Pb Pb O Zr Ti O O O O O Pb Pb O Zr Ti O O O O", "substrate_atoms": 64, "positions_from_the_learned_potential_A": [[0.2, 1.15, 7.02], [2.0, 2.58, 6.54], [0.3, 3.89, 7.8], [4.16, 0.29, 8.35], [2.78, 2.11, 8.56], [4.01, 3.88, 9.29], [2.86, 5.72, 9.94], [1.43, 1.53, 10.32], [5.69, 3.45, 11.16], [1.68, 5.26, 11.8], [2.85, 1.2, 12.42], [4.28, 3.14, 13.26], [2.85, 4.83, 13.67], [1.18, 0.77, 14.29], [0.0, 2.58, 14.92], [1.43, 4.28, 15.32], [2.85, 0.34, 16.16], [4.53, 2.15, 16.79], [2.85, 3.97, 17.41], [1.43, 0.03, 18.25], [0.0, 1.72, 18.66], [1.18, 3.54, 19.28], [0.0, 5.35, 19.9], [4.3, 1.15, 20.34], [2.83, 3.07, 21.21], [4.55, 4.9, 21.75], [5.55, 0.75, 22.57], [1.39, 2.69, 23.28], [0.07, 4.49, 23.6], [3.91, 0.3, 24.49], [2.82, 2.31, 24.96], [4.29, 4.03, 25.18], [3.05, 7.03, 7.02], [4.86, 8.45, 6.54], [3.15, 9.77, 7.8], [1.3, 6.16, 8.35], [5.63, 7.99, 8.56], [1.15, 9.76, 9.29], [0.0, 11.6, 9.94], [4.29, 7.41, 10.32], [2.83, 9.33, 11.16], [4.53, 11.14, 11.8], [5.71, 7.08, 12.42], [1.43, 9.01, 13.26], [0.0, 10.71, 13.67], [4.03, 6.64, 14.29], [2.85, 8.46, 14.92], [4.28, 10.15, 15.32], [0.0, 6.21, 16.16], [1.68, 8.03, 16.79], [5.71, 9.85, 17.41], [4.28, 5.91, 18.25], [2.85, 7.6, 18.66], [4.03, 9.42, 19.28], [2.85, 11.23, 19.9], [1.37, 7.09, 20.27], [5.67, 9.04, 21.23], [1.66, 10.85, 21.77], [2.69, 6.54, 22.31], [4.08, 8.52, 23.12], [2.75, 10.25, 23.66], [1.26, 6.23, 24.36], [5.46, 7.86, 24.8], [0.96, 9.77, 24.96], [3.87, 6.18, 45.3], [3.71, 9.78, 45.25], [0.44, 6.9, 45.23], [0.28, 9.22, 45.18], [3.41, 6.52, 43.33], [0.63, 9.48, 43.35], [2.13, 8.06, 43.45], [4.64, 10.44, 43.21], [1.81, 10.91, 43.39], [5.18, 7.56, 43.25], [0.59, 9.16, 41.36], [0.54, 6.75, 41.26], [3.5, 9.7, 41.21], [3.51, 6.26, 41.23], [0.61, 9.46, 39.29], [3.47, 6.55, 39.29], [4.8, 10.74, 39.29], [2.04, 7.72, 39.29], [4.9, 7.74, 39.29], [2.15, 10.73, 39.29], [3.5, 6.25, 37.34], [3.44, 9.73, 37.32], [0.58, 6.79, 37.22], [0.64, 9.19, 37.21], [3.46, 6.52, 35.27], [0.62, 9.49, 35.27], [1.95, 7.8, 35.27], [4.89, 10.66, 35.27], [2.05, 10.68, 35.27], [5.01, 7.79, 35.27], [0.64, 9.19, 33.32], [0.58, 6.79, 33.3], [3.44, 9.73, 33.2], [3.49, 6.25, 33.19], [0.67, 9.45, 31.27], [3.46, 6.55, 31.23], [4.82, 10.74, 31.19], [2.01, 7.74, 31.31], [4.85, 7.75, 31.29], [2.14, 10.79, 31.22], [3.24, 6.37, 29.22], [3.71, 9.62, 29.28], [0.72, 6.68, 29.24], [0.49, 9.06, 29.22], [3.19, 6.32, 27.09], [0.92, 9.58, 27.38], [1.8, 7.8, 27.33], [5.02, 10.61, 27.46], [2.17, 10.78, 27.6], [4.57, 7.49, 26.25], [3.87, 0.3, 45.3], [3.71, 3.9, 45.25], [0.44, 1.03, 45.23], [0.28, 3.34, 45.18], [3.41, 0.64, 43.33], [0.63, 3.6, 43.35], [2.13, 2.18, 43.45], [4.64, 4.56, 43.21], [1.81, 5.03, 43.39], [5.18, 1.68, 43.25], [0.59, 3.28, 41.36], [0.54, 0.87, 41.26], [3.5, 3.82, 41.21], [3.51, 0.38, 41.23], [0.61, 3.58, 39.29], [3.47, 0.67, 39.29], [4.8, 4.87, 39.29], [2.04, 1.84, 39.29], [4.9, 1.86, 39.29], [2.15, 4.85, 39.29], [3.5, 0.37, 37.34], [3.44, 3.85, 37.32], [0.58, 0.91, 37.22], [0.64, 3.31, 37.21], [3.46, 0.64, 35.27], [0.62, 3.61, 35.27], [1.95, 1.93, 35.27], [4.89, 4.78, 35.27], [2.05, 4.8, 35.27], [5.01, 1.92, 35.27], [0.64, 3.31, 33.32], [0.58, 0.91, 33.3], [3.44, 3.85, 33.2], [3.49, 0.37, 33.19], [0.57, 3.58, 31.28], [3.46, 0.67, 31.24], [4.76, 4.88, 31.17], [2.09, 1.9, 31.31], [4.96, 1.84, 31.29], [2.1, 4.89, 31.25], [3.57, 0.55, 29.3], [3.32, 3.8, 29.33], [0.6, 0.82, 29.29], [0.76, 3.22, 29.22], [3.72, 0.52, 27.25], [0.33, 3.66, 27.41], [2.35, 1.89, 26.59], [4.84, 4.93, 27.8], [1.86, 4.71, 27.24], [5.19, 1.9, 27.38]], "relaxed_positions_A": [[0.2, 1.15, 7.02], [2.0, 2.58, 6.54], [0.3, 3.89, 7.8], [4.16, 0.29, 8.35], [2.78, 2.11, 8.56], [4.01, 3.88, 9.29], [2.86, 5.72, 9.94], [1.43, 1.53, 10.32], [5.69, 3.45, 11.16], [1.68, 5.26, 11.8], [2.85, 1.2, 12.42], [4.28, 3.14, 13.26], [2.85, 4.83, 13.67], [1.18, 0.77, 14.29], [0.0, 2.58, 14.92], [1.43, 4.28, 15.32], [2.85, 0.34, 16.16], [4.53, 2.15, 16.79], [2.85, 3.97, 17.41], [1.43, 0.03, 18.25], [0.0, 1.72, 18.66], [1.18, 3.54, 19.28], [0.0, 5.35, 19.9], [4.29, 1.16, 20.34], [2.83, 3.1, 21.2], [4.56, 4.91, 21.77], [5.54, 0.75, 22.55], [1.39, 2.68, 23.28], [0.08, 4.48, 23.61], [3.93, 0.29, 24.49], [2.83, 2.29, 24.95], [4.3, 4.02, 25.2], [3.05, 7.03, 7.02], [4.86, 8.45, 6.54], [3.15, 9.77, 7.8], [1.3, 6.16, 8.35], [5.63, 7.99, 8.56], [1.15, 9.76, 9.29], [0.0, 11.6, 9.94], [4.29, 7.41, 10.32], [2.83, 9.33, 11.16], [4.53, 11.14, 11.8], [5.71, 7.08, 12.42], [1.43, 9.01, 13.26], [0.0, 10.71, 13.67], [4.03, 6.64, 14.29], [2.85, 8.46, 14.92], [4.28, 10.15, 15.32], [0.0, 6.21, 16.16], [1.68, 8.03, 16.79], [5.71, 9.85, 17.41], [4.28, 5.91, 18.25], [2.85, 7.6, 18.66], [4.03, 9.42, 19.28], [2.85, 11.23, 19.9], [1.37, 7.09, 20.28], [5.68, 9.05, 21.22], [1.67, 10.84, 21.78], [2.67, 6.54, 22.34], [4.1, 8.51, 23.14], [2.77, 10.24, 23.66], [1.27, 6.21, 24.41], [5.47, 7.85, 24.82], [0.97, 9.78, 24.97], [3.87, 6.18, 45.29], [3.7, 9.77, 45.24], [0.44, 6.9, 45.23], [0.27, 9.22, 45.18], [3.4, 6.52, 43.33], [0.63, 9.48, 43.34], [2.12, 8.05, 43.44], [4.64, 10.43, 43.21], [1.81, 10.9, 43.39], [5.17, 7.55, 43.25], [0.59, 9.16, 41.35], [0.53, 6.74, 41.26], [3.49, 9.69, 41.21], [3.5, 6.25, 41.23], [0.6, 9.45, 39.28], [3.47, 6.54, 39.28], [4.8, 10.74, 39.28], [2.04, 7.72, 39.28], [4.9, 7.74, 39.29], [2.15, 10.73, 39.28], [3.49, 6.24, 37.34], [3.43, 9.72, 37.31], [0.58, 6.79, 37.22], [0.63, 9.18, 37.21], [3.46, 6.51, 35.26], [0.61, 9.48, 35.26], [1.94, 7.8, 35.26], [4.89, 10.65, 35.26], [2.05, 10.67, 35.27], [5.0, 7.79, 35.26], [0.64, 9.18, 33.32], [0.58, 6.79, 33.29], [3.43, 9.72, 33.2], [3.49, 6.24, 33.19], [0.66, 9.45, 31.26], [3.46, 6.54, 31.22], [4.82, 10.74, 31.19], [2.0, 7.72, 31.31], [4.84, 7.75, 31.29], [2.15, 10.78, 31.21], [3.25, 6.39, 29.22], [3.71, 9.59, 29.28], [0.71, 6.67, 29.24], [0.49, 9.05, 29.22], [3.2, 6.32, 27.09], [0.92, 9.58, 27.38], [1.81, 7.81, 27.33], [5.03, 10.61, 27.48], [2.17, 10.78, 27.62], [4.59, 7.48, 26.28], [3.87, 0.3, 45.29], [3.7, 3.9, 45.24], [0.44, 1.02, 45.23], [0.27, 3.34, 45.18], [3.4, 0.64, 43.33], [0.63, 3.6, 43.34], [2.12, 2.17, 43.44], [4.64, 4.55, 43.21], [1.81, 5.03, 43.39], [5.17, 1.67, 43.25], [0.59, 3.28, 41.35], [0.53, 0.87, 41.26], [3.49, 3.81, 41.21], [3.5, 0.38, 41.23], [0.6, 3.57, 39.28], [3.47, 0.67, 39.28], [4.8, 4.86, 39.28], [2.04, 1.84, 39.28], [4.9, 1.86, 39.29], [2.15, 4.85, 39.28], [3.49, 0.36, 37.34], [3.43, 3.85, 37.31], [0.58, 0.91, 37.22], [0.63, 3.3, 37.21], [3.46, 0.63, 35.26], [0.61, 3.61, 35.26], [1.94, 1.92, 35.26], [4.89, 4.78, 35.26], [2.05, 4.8, 35.27], [5.0, 1.91, 35.26], [0.64, 3.3, 33.32], [0.58, 0.91, 33.29], [3.43, 3.85, 33.2], [3.49, 0.36, 33.19], [0.56, 3.58, 31.27], [3.46, 0.66, 31.23], [4.76, 4.88, 31.16], [2.09, 1.89, 31.31], [4.95, 1.84, 31.3], [2.1, 4.88, 31.24], [3.57, 0.57, 29.3], [3.29, 3.77, 29.3], [0.6, 0.8, 29.29], [0.75, 3.21, 29.21], [3.73, 0.52, 27.25], [0.32, 3.67, 27.41], [2.36, 1.88, 26.59], [4.85, 4.94, 27.81], [1.87, 4.7, 27.28], [5.2, 1.9, 27.37]], "largest_force_eV_per_A": 0.049}, "notes_on_the_results": {"warnings": ["The slab of Pb₂ZrTiO₆ carries a field, by which its levels are put 0.17 eV lower at the interface than in its middle. The values are less sure for that.", "The crystals have begun to react or mix, and the values include that. These atoms have lost at least half of their shortest bonds to their own crystal, and are bonded to the other: 2 O of Pb₂ZrTiO₆ (from Ti to Al).", "In the joined cell, through much of the slab of Pb₂ZrTiO₆, some distances between neighbours have changed by about 0.3 Å beyond any strain, so it may no longer have the structure that is named.", "The comparison with measurements had no search of the whole zone, and took every spin–orbit shift from r²SCAN, so it doesn't test how the edges of Pb₂ZrTiO₆ are found here."]}, "run_times": ["structure search with the learned potential PET-MAD and D3 (164 atoms): 1,033 s on 16 vCPUs (AMD EPYC).", "r²SCAN+rVV10 potentials and edges of a bulk crystal in our DFT code, 2 runs (8 to 10 atoms): 5 to 7 s each on 16 vCPUs (AMD EPYC).", "HSE06 band edges of a bulk crystal in our DFT code, 2 runs (8 to 10 atoms): 9 to 39 s each on 16 vCPUs (AMD EPYC, Intel Xeon).", "r²SCAN+rVV10 relaxation of a slab in our DFT code, 7 runs (64 to 164 atoms): 51 to 818 s each on 16 vCPUs (AMD EPYC, Intel Xeon).", "r²SCAN+rVV10 single point of a slab in our DFT code, 7 runs (64 to 164 atoms): 21 to 180 s each on 16 vCPUs (AMD EPYC, Intel Xeon).", "HSE06 band edges of AgAlS₂, at listed points and over the zone, in our DFT code (8 atoms): 13 s on 16 vCPUs (AMD EPYC).", "HSE06 band edges of Pb₂ZrTiO₆, at listed points and over the zone, in our DFT code (10 atoms): 21 s on 16 vCPUs (AMD EPYC).", "HSE06 band edges of Pb₂ZrTiO₆ over the zone, without and with spin–orbit coupling, each started from r²SCAN, in our DFT code (10 atoms): 351 s on 16 vCPUs (Intel Xeon)."]}